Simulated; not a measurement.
{"series": "Diffusion of W along the (10-13)[1-210] symmetric tilt boundary of metals", "what_changes": "the host", "about": "These values are gathered from the members' own records, and the series may have further members that aren't given here. A pair of members is compared in the methods that have both. The methods disagree on it if two put it in opposite orders, each by more than any stated margin, and it's otherwise too close to tell if one is within that margin. Signs are counted likewise. A percentage is null where the mean size is within the margin. Agreement between methods doesn't show that they're right.", "quantities": [{"quantity": "activation energy in the easiest direction, in eV", "methods_and_checks": [{"for": ["Co (hcp)"], "about": "Each activation energy counts from the lowest state in its own cell, so a boundary that binds the mover can have a higher one than the crystal and still carry more. H, B, C, N and O were made to travel only as interstitials. This sort missed its lab check, of activation energies in metals. Differences between guests in one metal were off by 0.41 eV, or 148% of their measured size. Differences between metals' self-diffusion were off by 0.50 eV, or 54% of their measured size. Most guests' measurements are of the triple product, which includes segregation, and were compared with the route's top over the guest in the perfect crystal. The median of three of our higher-energy boundaries stood for a polycrystal. Each was taken in its easiest direction, though a real polycrystal needs the harder ones too."}, {"for": ["Ru (hcp)"], "about": "r²SCAN forms and saddles in the DFT code, from a learned potential's search, with the other methods as single points on those structures, scaled to their own lattices. They're at 0 K, with one defect in a small periodic cell. Each activation energy counts from the lowest state in its own cell, so a boundary that binds the mover can have a higher one than the crystal and still carry more. H, B, C, N and O were made to travel only as interstitials. This sort missed its lab check, of activation energies in metals. Differences between guests in one metal were off by 0.41 eV, or 148% of their measured size. Differences between metals' self-diffusion were off by 0.50 eV, or 54% of their measured size. Most guests' measurements are of the triple product, which includes segregation, and were compared with the route's top over the guest in the perfect crystal. The median of three of our higher-energy boundaries stood for a polycrystal. Each was taken in its easiest direction, though a real polycrystal needs the harder ones too."}], "members": [{"member": "Co (hcp)"}, {"member": "Ru (hcp)", "r²SCAN": 3.29, "PBEsol": 3.53, "RPBE": 3.09}]}, {"quantity": "segregation energy of the lowest state, in eV (negative where it's bound)", "methods_and_checks": [{"for": ["Co (hcp)"], "about": "Each activation energy counts from the lowest state in its own cell, so a boundary that binds the mover can have a higher one than the crystal and still carry more. H, B, C, N and O were made to travel only as interstitials. This sort missed its lab check, of activation energies in metals. Differences between guests in one metal were off by 0.41 eV, or 148% of their measured size. Differences between metals' self-diffusion were off by 0.50 eV, or 54% of their measured size. Most guests' measurements are of the triple product, which includes segregation, and were compared with the route's top over the guest in the perfect crystal. The median of three of our higher-energy boundaries stood for a polycrystal. Each was taken in its easiest direction, though a real polycrystal needs the harder ones too."}, {"for": ["Ru (hcp)"], "about": "r²SCAN forms and saddles in the DFT code, from a learned potential's search, with the other methods as single points on those structures, scaled to their own lattices. They're at 0 K, with one defect in a small periodic cell. Each activation energy counts from the lowest state in its own cell, so a boundary that binds the mover can have a higher one than the crystal and still carry more. H, B, C, N and O were made to travel only as interstitials. This sort missed its lab check, of activation energies in metals. Differences between guests in one metal were off by 0.41 eV, or 148% of their measured size. Differences between metals' self-diffusion were off by 0.50 eV, or 54% of their measured size. Most guests' measurements are of the triple product, which includes segregation, and were compared with the route's top over the guest in the perfect crystal. The median of three of our higher-energy boundaries stood for a polycrystal. Each was taken in its easiest direction, though a real polycrystal needs the harder ones too."}], "members": [{"member": "Co (hcp)"}, {"member": "Ru (hcp)", "r²SCAN": -0.28, "PBEsol": -0.31, "RPBE": -0.25}]}, {"quantity": "activation energy in the easiest direction less the perfect crystal's, in eV", "methods_and_checks": [{"for": ["Co (hcp)"], "about": "Each activation energy counts from the lowest state in its own cell, so a boundary that binds the mover can have a higher one than the crystal and still carry more. H, B, C, N and O were made to travel only as interstitials. This sort missed its lab check, of activation energies in metals. Differences between guests in one metal were off by 0.41 eV, or 148% of their measured size. Differences between metals' self-diffusion were off by 0.50 eV, or 54% of their measured size. Most guests' measurements are of the triple product, which includes segregation, and were compared with the route's top over the guest in the perfect crystal. The median of three of our higher-energy boundaries stood for a polycrystal. Each was taken in its easiest direction, though a real polycrystal needs the harder ones too."}, {"for": ["Ru (hcp)"], "about": "r²SCAN forms and saddles in the DFT code, from a learned potential's search, with the other methods as single points on those structures, scaled to their own lattices. They're at 0 K, with one defect in a small periodic cell. Each activation energy counts from the lowest state in its own cell, so a boundary that binds the mover can have a higher one than the crystal and still carry more. H, B, C, N and O were made to travel only as interstitials. This sort missed its lab check, of activation energies in metals. Differences between guests in one metal were off by 0.41 eV, or 148% of their measured size. Differences between metals' self-diffusion were off by 0.50 eV, or 54% of their measured size. Most guests' measurements are of the triple product, which includes segregation, and were compared with the route's top over the guest in the perfect crystal. The median of three of our higher-energy boundaries stood for a polycrystal. Each was taken in its easiest direction, though a real polycrystal needs the harder ones too."}], "members": [{"member": "Co (hcp)"}, {"member": "Ru (hcp)", "r²SCAN": -1.98, "PBEsol": -2.03, "RPBE": -1.81}]}, {"quantity": "activation energy of that mover's dilute flux in the easiest direction less the perfect crystal's, in eV (with the segregation energy counted)", "methods_and_checks": [{"for": ["Co (hcp)"], "about": "Each activation energy counts from the lowest state in its own cell, so a boundary that binds the mover can have a higher one than the crystal and still carry more. H, B, C, N and O were made to travel only as interstitials. This sort missed its lab check, of activation energies in metals. Differences between guests in one metal were off by 0.41 eV, or 148% of their measured size. Differences between metals' self-diffusion were off by 0.50 eV, or 54% of their measured size. Most guests' measurements are of the triple product, which includes segregation, and were compared with the route's top over the guest in the perfect crystal. The median of three of our higher-energy boundaries stood for a polycrystal. Each was taken in its easiest direction, though a real polycrystal needs the harder ones too."}, {"for": ["Ru (hcp)"], "about": "r²SCAN forms and saddles in the DFT code, from a learned potential's search, with the other methods as single points on those structures, scaled to their own lattices. They're at 0 K, with one defect in a small periodic cell. Each activation energy counts from the lowest state in its own cell, so a boundary that binds the mover can have a higher one than the crystal and still carry more. H, B, C, N and O were made to travel only as interstitials. This sort missed its lab check, of activation energies in metals. Differences between guests in one metal were off by 0.41 eV, or 148% of their measured size. Differences between metals' self-diffusion were off by 0.50 eV, or 54% of their measured size. Most guests' measurements are of the triple product, which includes segregation, and were compared with the route's top over the guest in the perfect crystal. The median of three of our higher-energy boundaries stood for a polycrystal. Each was taken in its easiest direction, though a real polycrystal needs the harder ones too."}], "members": [{"member": "Co (hcp)"}, {"member": "Ru (hcp)", "r²SCAN": -2.26, "PBEsol": -2.34, "RPBE": -2.06}]}]}